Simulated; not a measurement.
{"material": "I-43m Li₃NbO₄(110) on Pnma LaInO₃(001)", "family": "junctions of semiconductors and insulators", "design": {"substrate": "LaInO3", "film": "Li3NbO4", "fit": 1}, "method": "One abrupt interface between two stoichiometric slabs in vacuum, at 0 K, with the film strained to the substrate. Indices are on the axes of each space group's standard setting. Each crystal was relaxed beforehand in r²SCAN+rVV10 in VASP. The learned potential PET-MAD ranked its faces and endings, and with D3 chose the arrangement, and but for magnetic metals and some other magnets set the film's thinning and inner displacements and each slab's far face, which DFT holds as they are. r²SCAN+rVV10 in our DFT code (PAW, 480 eV, dipole correction) relaxed up to 6 Å on each side of the interface, and the same atoms of each slab alone, for up to three pairs of endings. The values are those of the pair with the highest work of separation less the cost of its two cuts, which is the potential's less what the bare slabs gain in DFT. Band edges are those of the unstrained bulk crystals in HSE06, plus any spin–orbit shift from r²SCAN in VASP, lined up by the atoms' potentials in each slab's middle, and followed to the interface along any field there.", "check_against_measurements": {"summary": "The valence offsets were compared with published measurements on 103 pairs, whatever face was measured, and the conduction offsets on 40, many of them derived from measured gaps. They were 0.91 and 0.93 eV off (root mean square). Half of the valence offsets were within 0.38 eV, but 19 missed by over 1 eV, and the worst by 3.9 eV. Sorted afterwards, those with a face that is said to be made neutral by a partly filled plane, or with a warning of a field, did no better than predicting no change, and those with a gap of over 6 eV were about 1.2 eV off. The work and the dipole are unchecked. About a fifth of the library was added after this comparison: most of its magnets, ordered alloys and semimetals, every crystal of over 24 atoms, and those with Pr, Nd or a noble gas.", "properties": {"valence offset": {"bar": "missed, with a mean error in a change of 0.92 eV, against a bar of 0.35 and 1.76 for predicting no change", "least_change_taken_as_resolved": "0.95 eV"}, "conduction offset": {"bar": "missed, with a mean error in a change of 0.70 eV, against a bar of 0.35 and 1.42 for predicting no change", "least_change_taken_as_resolved": "0.95 eV"}}}, "warnings": ["Only those faces of Li₃NbO₄ that have small cells were tried, so it may have one of lower energy.", "Nothing tests how far the two crystals would react in time, or whether this interface could be grown. Other faces, endings or oxygen contents can give very different values."], "caution": "Some of these results are doubtful; see the notes after them.", "substrate": {"formula": "LaInO3", "space_group": "Pnma", "lattice_lengths_A": [5.941, 8.227, 5.723], "face": "(001)", "cells_in_the_ending": 1, "outer_planes_before_relaxing": "O₂, O at 0.5 Å, La₂In₂ at 1.1 Å, O at 1.8 Å", "on_the_relaxed_bare_face": "each element's outermost atom lies at a depth of 0.0 Å for O, 0.5 Å for La and 0.9 Å for In", "hse06_gap_eV": 4.35, "r2scan_rvv10_gap_without_spin_orbit_coupling_eV": 3.51, "spin_orbit_coupling_included": true, "bare_ionisation_energy_eV": 6.29, "bare_electron_affinity_eV": 1.94}, "film": {"formula": "Li3NbO4", "space_group": "I-43m", "lattice_lengths_A": [8.359, 8.359, 8.359], "face": "(110)", "cells_in_the_ending": 1, "outer_planes_before_relaxing": "Li₂O₂, Li₃NbO₃ at 1.4 Å, O at 1.5 Å, Li₂Nb₂O₄ at 2.9 Å (the cut goes through a plane of Li₄O₄, and leaves it partly filled, with Li₂O₂)", "on_the_relaxed_bare_face": "each element's outermost atom lies at a depth of 0.0 Å for O, 0.2 Å for Li and 1.0 Å for Nb", "note": "The lattice lengths are the unstrained crystal's, and the bare levels the strained film's.", "hse06_gap_eV": 5.48, "r2scan_rvv10_gap_without_spin_orbit_coupling_eV": 4.44, "spin_orbit_coupling_included": true, "bare_ionisation_energy_eV": 7.26, "bare_electron_affinity_eV": 1.78}, "fit": "2 cells of Li₃NbO₄(110) on 2 of LaInO₃(001), with [001] along [010], in 97.7 Å² and 332 atoms; the film is strained by +0.5% and −1.6% in the plane and +0.7% along its normal", "values": {"valence_offset_eV": -0.9, "conduction_offset_eV": 0.24, "work_of_separation_J_per_m2": 0.9, "shortest_distance_across_A": 1.82, "interface_dipole_eV": 0.08, "alignment": "straddling (type I), with the lower conduction edge in LaInO₃ and the higher valence edge in LaInO₃"}, "standard_errors": {"work_of_separation_J_per_m2": 0.04, "valence_offset_eV": 0.29, "conduction_offset_eV": 0.29, "interface_dipole_eV": 0.28}, "definitions": {"valence_offset_eV": "The film's valence edge less the substrate's.", "conduction_offset_eV": "The film's conduction edge less the substrate's.", "work_of_separation_J_per_m2": "The energy to part the interface into two relaxed slabs, with the film still strained.", "shortest_distance_across_A": "The shortest distance between an atom of the substrate and one of the film.", "interface_dipole_eV": "How far joining raises the film's levels against the substrate's, from where a common vacuum level puts them.", "standard_errors": "Rough allowances for tied endings, a field in a slab, charge in r²SCAN's bands or a semimetal's gap on the k-mesh. They aren't statistical, and leave out the method's own error."}, "search": ["the learned potential PET-MAD, with D3's dispersion, relaxed 30 placings of 2 pairs of endings, and has a work of separation of 1.02 J/m² for this one", "LaInO₃ ends, before relaxing and in one cell of its face, in O₂, O at 0.5 Å, La₂In₂ at 1.1 Å, O at 1.8 Å", "Li₃NbO₄ ends, before relaxing and in one cell of its face, in Li₂O₂, Li₃NbO₃ at 1.4 Å, O at 1.5 Å, Li₂Nb₂O₄ at 2.9 Å (the cut goes through a plane of Li₄O₄, and leaves it partly filled, with Li₂O₂)"], "other_endings": ["in the same DFT with Li₃NbO₄ ending in Li₂O₂, Li₃NbO₃ at 1.5 Å, O at 1.7 Å (the cut goes through a plane of Li₄O₄, and leaves it partly filled, with Li₂O₂), which ranks 0.03 J/m² behind: valence offset −1.48 eV, conduction offset −0.35 eV, dipole −0.48 eV and work of separation 0.99 J/m², with a bare ionisation energy of 7.28 eV for Li₃NbO₄ and Li–O nearest across (its joined cell's furthest atom, of O, moved 1.36 Å; less sure, for a rearranged joined cell)", "another pair of endings ties with the first, in this ranking or in the potential's alone, so its values could have come first"], "bonding": "shortest distance across 1.82 Å (Li–O, the film's atom first); contacts within 1.17 times their covalent radii and 0.7 Å of both atoms' shortest: Li–O 4.1 per nm² at 1.82–1.85 Å, O–La 4.1 per nm² at 2.43–2.84 Å", "structure": {"cell_A": [[0.0, 8.227, 0.0], [-11.881, 0.0, 0.0], [0.0, 0.0, 51.2]], "symbols": "O O O La In In La O O O O O O La In In La O O O O O O La In In La O O O O O O La In In La O O O O O O La In In La O O O O O O La In In La O O O O O O La In In La O O O O O O La In In La O O O O O O La In In La O O O O O O La In In La O O O O O O La In In La O O O O O O La In In La O O O O O O La In In La O O O O O O La In In La O O O O O Li Li Nb Li Li O Li O O O Li Li Nb Nb O O O O O O O Li O Li Li Nb Li Li O O O O Li Li Nb Li Li O Li O O O Li Li Nb Nb O O O O O O O Li O Li Li Nb Li Li O O O O Li Li Nb Li Li O Li O O O Li Li Nb Nb O O O O O O O Li O Li Li Nb Li Li O O O O Li Li Nb Li Li O Li O O O Li Li Nb Nb O O O O O O O Li O Li Li Nb Li Li O O O O Li Li Nb Li Li O Li O O O Li Li Nb Nb O O O O O O O Li O Li Li Nb Li Li O O O O Li Li Nb Li Li O Li O O O Li Li Nb Nb O O O O O O O Li O Li Li Nb Li Li O O", "substrate_atoms": 140, "positions_from_the_learned_potential_A": [[-3.94, 3.94, 6.52], [-3.94, 0.19, 6.53], [-5.72, 6.17, 6.98], [-2.86, 2.07, 7.3], [-5.83, 8.22, 7.43], [-5.83, 4.13, 7.43], [-3.3, 6.18, 7.28], [-0.37, 2.06, 7.7], [-1.77, 4.57, 8.44], [-1.76, 7.76, 8.45], [-4.84, 4.47, 9.29], [-4.83, 7.86, 9.28], [-3.26, 2.06, 9.57], [-0.33, 6.17, 10.1], [-2.95, 8.22, 10.22], [-2.95, 4.12, 10.22], [-5.61, 2.06, 10.34], [-2.69, 6.17, 10.87], [-1.2, 3.59, 11.37], [-1.2, 0.53, 11.37], [-4.15, 3.62, 11.97], [-4.15, 0.5, 11.97], [-5.67, 6.17, 12.44], [-2.65, 2.06, 13.0], [-5.94, 0.0, 13.09], [-5.94, 4.11, 13.09], [-3.29, 6.17, 13.18], [-0.27, 2.06, 13.75], [-1.79, 4.61, 14.21], [-1.79, 7.73, 14.21], [-4.76, 4.61, 14.83], [-4.76, 7.73, 14.83], [-3.24, 2.06, 15.3], [-0.32, 6.17, 15.86], [-2.97, 0.0, 15.95], [-2.97, 4.11, 15.95], [-5.62, 2.06, 16.04], [-2.7, 6.17, 16.61], [-1.18, 3.62, 17.07], [-1.18, 0.5, 17.07], [-4.15, 3.62, 17.69], [-4.15, 0.5, 17.69], [-5.67, 6.17, 18.16], [-2.65, 2.06, 18.73], [-5.94, 0.0, 18.82], [-5.94, 4.11, 18.82], [-3.29, 6.17, 18.9], [-0.27, 2.06, 19.47], [-1.79, 4.61, 19.94], [-1.79, 7.73, 19.94], [-4.71, 4.64, 20.51], [-4.7, 7.68, 20.49], [-3.28, 2.07, 21.06], [-0.3, 6.17, 21.65], [-2.95, 0.02, 21.7], [-2.96, 4.1, 21.7], [-5.66, 2.07, 21.83], [-2.63, 6.18, 22.35], [-1.02, 3.75, 22.63], [-1.02, 0.39, 22.63], [-4.17, 3.85, 23.48], [-4.26, 0.45, 23.34], [-5.28, 6.18, 24.73], [-3.42, 2.08, 24.86], [-6.06, 8.13, 24.42], [-6.15, 4.24, 24.49], [-2.78, 6.0, 24.66], [-11.29, 1.98, 25.45], [-1.94, 3.86, 25.42], [-2.14, 0.04, 25.37], [-9.88, 3.94, 6.52], [-9.88, 0.19, 6.53], [-11.66, 6.17, 6.98], [-8.8, 2.07, 7.3], [-11.77, 8.22, 7.43], [-11.77, 4.13, 7.43], [-9.24, 6.18, 7.28], [-6.31, 2.06, 7.7], [-7.71, 4.57, 8.44], [-7.71, 7.76, 8.45], [-10.78, 4.47, 9.29], [-10.77, 7.86, 9.28], [-9.2, 2.06, 9.57], [-6.27, 6.17, 10.1], [-8.89, 8.22, 10.22], [-8.89, 4.12, 10.22], [-11.55, 2.06, 10.34], [-8.63, 6.17, 10.87], [-7.14, 3.59, 11.37], [-7.14, 0.53, 11.37], [-10.09, 3.62, 11.97], [-10.09, 0.5, 11.97], [-11.61, 6.17, 12.44], [-8.59, 2.06, 13.0], [0.0, 0.0, 13.09], [0.0, 4.11, 13.09], [-9.23, 6.17, 13.18], [-6.21, 2.06, 13.75], [-7.73, 4.61, 14.21], [-7.73, 7.73, 14.21], [-10.7, 4.61, 14.83], [-10.7, 7.73, 14.83], [-9.18, 2.06, 15.3], [-6.26, 6.17, 15.86], [-8.91, 0.0, 15.95], [-8.91, 4.11, 15.95], [-11.56, 2.06, 16.04], [-8.64, 6.17, 16.61], [-7.12, 3.62, 17.07], [-7.12, 0.5, 17.07], [-10.09, 3.62, 17.69], [-10.09, 0.5, 17.69], [-11.61, 6.17, 18.16], [-8.59, 2.06, 18.73], [0.0, 0.0, 18.82], [0.0, 4.11, 18.82], [-9.23, 6.17, 18.9], [-6.21, 2.06, 19.47], [-7.73, 4.61, 19.94], [-7.73, 7.73, 19.94], [-10.67, 4.59, 20.54], [-10.68, 7.75, 20.54], [-9.11, 2.05, 21.09], [-6.3, 6.17, 21.47], [-8.93, 8.22, 21.71], [-8.91, 4.11, 21.72], [-11.53, 2.06, 21.71], [-8.74, 6.16, 22.31], [-6.94, 3.98, 22.55], [-6.98, 0.18, 22.55], [-10.09, 3.65, 23.49], [-10.09, 0.33, 23.54], [-0.01, 6.16, 24.2], [-8.76, 1.95, 24.9], [-0.2, 0.19, 24.58], [-0.07, 3.84, 24.53], [-9.36, 6.22, 24.6], [-6.09, 2.08, 24.57], [-8.04, 4.35, 25.39], [-7.91, 7.9, 25.39], [-10.27, 5.87, 44.68], [-1.41, 5.86, 44.67], [-1.6, 4.04, 44.45], [-10.08, 4.04, 44.46], [-11.78, 5.94, 43.66], [-3.03, 1.84, 43.2], [-8.65, 1.84, 43.2], [-11.78, 3.93, 43.44], [-11.78, 2.04, 43.0], [-2.88, 3.85, 43.16], [-8.79, 3.85, 43.16], [-11.78, 7.95, 43.13], [-10.36, 3.8, 41.81], [-1.32, 3.8, 41.81], [-1.58, 8.12, 41.8], [-10.09, 8.12, 41.8], [-4.49, 1.91, 41.82], [-7.19, 1.91, 41.82], [-10.3, 1.77, 41.84], [-1.37, 1.77, 41.84], [-11.78, 7.93, 40.45], [-8.71, 3.89, 40.35], [-2.96, 3.88, 40.35], [-11.78, 1.96, 40.35], [-11.78, 3.96, 40.37], [-8.9, 1.86, 40.16], [-2.78, 1.86, 40.16], [-11.78, 5.83, 40.14], [-10.15, 3.86, 38.94], [-1.52, 3.86, 38.94], [-1.33, 5.96, 38.93], [-10.35, 5.95, 38.93], [-10.35, 1.84, 38.76], [-1.33, 1.84, 38.76], [-7.46, 3.86, 38.75], [-4.21, 3.86, 38.75], [-11.78, 1.71, 37.56], [-8.72, 1.86, 37.51], [-2.95, 1.86, 37.5], [-11.78, 8.08, 37.34], [-11.77, 6.08, 37.31], [-8.89, 3.88, 37.3], [-2.78, 3.88, 37.3], [-11.78, 3.81, 37.22], [-4.41, 3.75, 35.87], [-7.27, 3.75, 35.87], [-1.58, 4.01, 35.87], [-10.1, 4.02, 35.87], [-10.45, 1.91, 35.87], [-1.24, 1.9, 35.87], [-10.31, 5.87, 35.87], [-1.36, 5.87, 35.87], [-11.78, 3.81, 34.52], [-2.79, 3.88, 34.44], [-8.89, 3.88, 34.44], [-11.77, 6.08, 34.43], [-11.78, 8.07, 34.4], [-2.95, 1.86, 34.24], [-8.72, 1.86, 34.23], [-11.78, 1.7, 34.19], [-4.21, 3.86, 32.99], [-7.46, 3.86, 32.99], [-1.33, 1.84, 32.98], [-10.35, 1.84, 32.98], [-10.35, 5.95, 32.81], [-1.33, 5.96, 32.81], [-1.52, 3.86, 32.8], [-10.15, 3.86, 32.8], [-11.78, 5.82, 31.6], [-2.78, 1.87, 31.62], [-8.9, 1.86, 31.61], [-11.78, 3.96, 31.38], [-11.77, 2.0, 31.37], [-2.98, 3.88, 31.36], [-8.7, 3.89, 31.4], [-11.77, 7.93, 31.3], [-10.41, 3.81, 29.84], [-1.34, 3.79, 29.93], [-7.51, 4.01, 29.96], [-10.13, 8.15, 29.92], [-4.52, 1.89, 29.88], [-7.19, 1.91, 29.92], [-10.33, 1.79, 29.86], [-1.37, 1.78, 29.88], [-11.79, 7.93, 28.61], [-8.8, 3.87, 28.63], [-2.93, 3.85, 28.56], [-11.78, 2.03, 28.54], [-0.02, 4.01, 28.4], [-8.71, 1.88, 28.61], [-3.02, 1.86, 28.65], [-11.77, 5.87, 28.1], [-9.0, 4.36, 26.94], [-1.65, 4.06, 27.23], [-1.44, 5.99, 27.11], [-10.25, 5.83, 26.96], [-4.33, 1.75, 44.68], [-7.35, 1.75, 44.67], [-7.54, 8.15, 44.45], [-4.14, 8.15, 44.46], [-5.84, 1.82, 43.66], [-8.97, 5.95, 43.2], [-2.71, 5.95, 43.2], [-5.84, 8.04, 43.44], [-5.83, 6.15, 43.0], [-8.82, 7.96, 43.16], [-2.85, 7.97, 43.16], [-5.84, 3.84, 43.13], [-4.42, 7.92, 41.81], [-7.26, 7.91, 41.81], [-7.52, 4.0, 41.8], [-4.15, 4.0, 41.8], [-10.43, 6.03, 41.82], [-1.25, 6.03, 41.82], [-4.36, 5.88, 41.84], [-7.31, 5.88, 41.84], [-5.84, 3.81, 40.45], [-2.77, 8.0, 40.35], [-8.9, 8.0, 40.35], [-5.84, 6.08, 40.35], [-5.84, 8.08, 40.37], [-2.96, 5.98, 40.16], [-8.72, 5.98, 40.16], [-5.84, 1.71, 40.14], [-4.21, 7.97, 38.94], [-7.46, 7.97, 38.94], [-7.27, 1.84, 38.93], [-4.41, 1.84, 38.93], [-4.41, 5.95, 38.76], [-7.27, 5.96, 38.76], [-1.52, 7.97, 38.75], [-10.15, 7.97, 38.75], [-5.84, 5.82, 37.56], [-2.78, 5.97, 37.51], [-8.89, 5.97, 37.5], [-5.84, 3.96, 37.34], [-5.83, 1.97, 37.31], [-2.95, 7.99, 37.3], [-8.72, 7.99, 37.3], [-5.84, 7.93, 37.22], [-10.35, 7.86, 35.87], [-1.33, 7.86, 35.87], [-7.52, 8.13, 35.87], [-4.16, 8.13, 35.87], [-4.51, 6.02, 35.87], [-7.18, 6.02, 35.87], [-4.37, 1.76, 35.87], [-7.3, 1.76, 35.87], [-5.84, 7.93, 34.52], [-8.73, 7.99, 34.44], [-2.95, 7.99, 34.44], [-5.83, 1.97, 34.43], [-5.84, 3.96, 34.4], [-8.89, 5.97, 34.24], [-2.78, 5.98, 34.23], [-5.84, 5.82, 34.19], [-10.15, 7.97, 32.99], [-1.52, 7.97, 32.99], [-7.27, 5.96, 32.98], [-4.41, 5.95, 32.98], [-4.41, 1.84, 32.81], [-7.27, 1.84, 32.81], [-7.46, 7.97, 32.8], [-4.21, 7.97, 32.8], [-5.84, 1.7, 31.61], [-8.73, 5.99, 31.61], [-2.95, 5.98, 31.6], [-5.84, 8.07, 31.38], [-5.83, 6.1, 31.38], [-8.92, 8.0, 31.36], [-2.76, 8.01, 31.42], [-5.84, 3.81, 31.29], [-4.43, 7.91, 29.9], [-7.31, 7.91, 29.96], [-1.55, 8.13, 29.98], [-4.19, 4.02, 29.92], [-10.45, 6.02, 29.88], [-1.25, 6.03, 29.94], [-4.39, 5.89, 29.88], [-7.32, 5.89, 29.89], [-5.85, 3.8, 28.6], [-2.87, 7.96, 28.68], [-8.88, 7.97, 28.56], [-5.85, 6.15, 28.66], [-5.98, 8.08, 28.4], [-2.72, 5.98, 28.63], [-8.95, 6.01, 28.66], [-5.86, 1.72, 28.13], [-3.05, 0.04, 26.96], [-7.63, 8.11, 27.2], [-7.43, 1.83, 27.14], [-4.28, 1.64, 27.04]], "relaxed_positions_A": [[-3.94, 3.94, 6.52], [-3.94, 0.19, 6.53], [-5.72, 6.17, 6.98], [-2.86, 2.07, 7.3], [-5.83, 8.22, 7.43], [-5.83, 4.13, 7.43], [-3.3, 6.18, 7.28], [-0.37, 2.06, 7.7], [-1.77, 4.57, 8.44], [-1.76, 7.76, 8.45], [-4.84, 4.47, 9.29], [-4.83, 7.86, 9.28], [-3.26, 2.06, 9.57], [-0.33, 6.17, 10.1], [-2.95, 8.22, 10.22], [-2.95, 4.12, 10.22], [-5.61, 2.06, 10.34], [-2.69, 6.17, 10.87], [-1.2, 3.59, 11.37], [-1.2, 0.53, 11.37], [-4.15, 3.62, 11.97], [-4.15, 0.5, 11.97], [-5.67, 6.17, 12.44], [-2.65, 2.06, 13.0], [-5.94, 0.0, 13.09], [-5.94, 4.11, 13.09], [-3.29, 6.17, 13.18], [-0.27, 2.06, 13.75], [-1.79, 4.61, 14.21], [-1.79, 7.73, 14.21], [-4.76, 4.61, 14.83], [-4.76, 7.73, 14.83], [-3.24, 2.06, 15.3], [-0.32, 6.17, 15.86], [-2.97, 0.0, 15.95], [-2.97, 4.11, 15.95], [-5.62, 2.06, 16.04], [-2.7, 6.17, 16.61], [-1.18, 3.62, 17.07], [-1.18, 0.5, 17.07], [-4.15, 3.62, 17.69], [-4.15, 0.5, 17.69], [-5.67, 6.17, 18.16], [-2.65, 2.06, 18.73], [-5.94, 0.0, 18.82], [-5.94, 4.11, 18.82], [-3.29, 6.17, 18.9], [-0.27, 2.06, 19.47], [-1.79, 4.61, 19.94], [-1.79, 7.73, 19.94], [-4.71, 4.64, 20.52], [-4.71, 7.69, 20.51], [-3.29, 2.07, 21.07], [-0.28, 6.17, 21.64], [-2.95, 0.02, 21.7], [-2.96, 4.1, 21.7], [-5.67, 2.07, 21.82], [-2.63, 6.18, 22.35], [-1.03, 3.74, 22.64], [-1.03, 0.4, 22.65], [-4.18, 3.85, 23.48], [-4.26, 0.43, 23.35], [-5.27, 6.17, 24.75], [-3.42, 2.07, 24.84], [-6.06, 8.13, 24.44], [-6.15, 4.23, 24.5], [-2.79, 6.0, 24.65], [-11.27, 1.99, 25.43], [-1.96, 3.86, 25.43], [-2.14, 0.03, 25.38], [-9.88, 3.94, 6.52], [-9.88, 0.19, 6.53], [-11.66, 6.17, 6.98], [-8.8, 2.07, 7.3], [-11.77, 8.22, 7.43], [-11.77, 4.13, 7.43], [-9.24, 6.18, 7.28], [-6.31, 2.06, 7.7], [-7.71, 4.57, 8.44], [-7.71, 7.76, 8.45], [-10.78, 4.47, 9.29], [-10.77, 7.86, 9.28], [-9.2, 2.06, 9.57], [-6.27, 6.17, 10.1], [-8.89, 8.22, 10.22], [-8.89, 4.12, 10.22], [-11.55, 2.06, 10.34], [-8.63, 6.17, 10.87], [-7.14, 3.59, 11.37], [-7.14, 0.53, 11.37], [-10.09, 3.62, 11.97], [-10.09, 0.5, 11.97], [-11.61, 6.17, 12.44], [-8.59, 2.06, 13.0], [0.0, 0.0, 13.09], [0.0, 4.11, 13.09], [-9.23, 6.17, 13.18], [-6.21, 2.06, 13.75], [-7.73, 4.61, 14.21], [-7.73, 7.73, 14.21], [-10.7, 4.61, 14.83], [-10.7, 7.73, 14.83], [-9.18, 2.06, 15.3], [-6.26, 6.17, 15.86], [-8.91, 0.0, 15.95], [-8.91, 4.11, 15.95], [-11.56, 2.06, 16.04], [-8.64, 6.17, 16.61], [-7.12, 3.62, 17.07], [-7.12, 0.5, 17.07], [-10.09, 3.62, 17.69], [-10.09, 0.5, 17.69], [-11.61, 6.17, 18.16], [-8.59, 2.06, 18.73], [0.0, 0.0, 18.82], [0.0, 4.11, 18.82], [-9.23, 6.17, 18.9], [-6.21, 2.06, 19.47], [-7.73, 4.61, 19.94], [-7.73, 7.73, 19.94], [-10.67, 4.59, 20.54], [-10.68, 7.75, 20.54], [-9.11, 2.05, 21.11], [-6.29, 6.17, 21.46], [-8.93, 8.21, 21.71], [-8.91, 4.11, 21.72], [-11.54, 2.05, 21.71], [-8.73, 6.16, 22.32], [-6.96, 3.96, 22.58], [-7.0, 0.2, 22.58], [-10.1, 3.66, 23.47], [-10.11, 0.32, 23.53], [0.02, 6.15, 24.22], [-8.75, 1.96, 24.8], [-0.2, 0.18, 24.58], [-0.08, 3.85, 24.53], [-9.36, 6.21, 24.6], [-6.06, 2.08, 24.61], [-8.05, 4.34, 25.39], [-7.92, 7.9, 25.39], [-10.27, 5.88, 44.72], [-1.41, 5.87, 44.71], [-1.6, 4.05, 44.49], [-10.08, 4.05, 44.49], [-11.78, 5.95, 43.7], [-3.03, 1.85, 43.24], [-8.65, 1.85, 43.24], [-11.78, 3.94, 43.48], [-11.78, 2.05, 43.04], [-2.89, 3.86, 43.19], [-8.79, 3.86, 43.19], [-11.78, 7.96, 43.17], [-10.36, 3.81, 41.85], [-1.32, 3.81, 41.85], [-1.58, 8.13, 41.84], [-10.1, 8.13, 41.84], [-4.49, 1.92, 41.86], [-7.19, 1.92, 41.86], [-10.3, 1.78, 41.88], [-1.38, 1.78, 41.88], [-11.78, 7.94, 40.49], [-8.71, 3.9, 40.39], [-2.97, 3.89, 40.39], [-11.78, 1.97, 40.39], [-11.78, 3.97, 40.41], [-8.9, 1.87, 40.19], [-2.78, 1.87, 40.19], [-11.78, 5.84, 40.18], [-10.15, 3.87, 38.98], [-1.53, 3.87, 38.98], [-1.33, 5.97, 38.97], [-10.35, 5.96, 38.97], [-10.35, 1.85, 38.8], [-1.33, 1.85, 38.8], [-7.46, 3.87, 38.79], [-4.21, 3.87, 38.79], [-11.78, 1.72, 37.59], [-8.72, 1.87, 37.55], [-2.95, 1.87, 37.54], [-11.78, 8.09, 37.38], [-11.78, 6.09, 37.34], [-8.89, 3.89, 37.34], [-2.79, 3.89, 37.34], [-11.78, 3.83, 37.26], [-4.41, 3.76, 35.91], [-7.27, 3.76, 35.91], [-1.58, 4.02, 35.91], [-10.1, 4.03, 35.91], [-10.45, 1.92, 35.91], [-1.24, 1.91, 35.91], [-10.32, 5.88, 35.91], [-1.36, 5.88, 35.91], [-11.78, 3.82, 34.56], [-2.79, 3.89, 34.48], [-8.89, 3.89, 34.48], [-11.78, 6.09, 34.47], [-11.78, 8.08, 34.44], [-2.96, 1.87, 34.27], [-8.72, 1.87, 34.27], [-11.78, 1.72, 34.22], [-4.21, 3.87, 33.02], [-7.47, 3.87, 33.03], [-1.33, 1.85, 33.02], [-10.35, 1.85, 33.01], [-10.35, 5.96, 32.85], [-1.33, 5.97, 32.85], [-1.52, 3.87, 32.84], [-10.15, 3.87, 32.84], [-11.79, 5.83, 31.63], [-2.78, 1.88, 31.64], [-8.9, 1.87, 31.62], [-11.78, 3.97, 31.42], [-11.78, 2.0, 31.39], [-2.99, 3.89, 31.4], [-8.69, 3.9, 31.44], [-11.77, 7.94, 31.34], [-10.4, 3.81, 29.88], [-1.35, 3.8, 29.96], [-7.51, 4.02, 29.99], [-10.14, 8.15, 29.95], [-4.52, 1.9, 29.92], [-7.2, 1.92, 29.96], [-10.33, 1.79, 29.9], [-1.37, 1.78, 29.91], [-11.79, 7.93, 28.65], [-8.8, 3.89, 28.66], [-2.93, 3.86, 28.6], [-11.78, 2.04, 28.55], [-0.02, 4.01, 28.45], [-8.71, 1.89, 28.63], [-3.02, 1.87, 28.67], [-11.77, 5.87, 28.13], [-9.01, 4.33, 26.95], [-1.66, 4.06, 27.24], [-1.44, 5.99, 27.15], [-10.26, 5.83, 26.99], [-4.33, 1.76, 44.72], [-7.35, 1.76, 44.71], [-7.54, 8.16, 44.49], [-4.14, 8.16, 44.49], [-5.84, 1.84, 43.7], [-8.97, 5.96, 43.24], [-2.71, 5.97, 43.24], [-5.84, 8.05, 43.48], [-5.84, 6.16, 43.04], [-8.83, 7.97, 43.19], [-2.85, 7.98, 43.19], [-5.84, 3.85, 43.17], [-4.42, 7.93, 41.85], [-7.26, 7.92, 41.85], [-7.52, 4.01, 41.84], [-4.16, 4.01, 41.84], [-10.43, 6.04, 41.86], [-1.25, 6.04, 41.86], [-4.36, 5.89, 41.88], [-7.32, 5.89, 41.88], [-5.84, 3.82, 40.49], [-2.77, 8.01, 40.39], [-8.91, 8.01, 40.39], [-5.84, 6.09, 40.39], [-5.84, 8.09, 40.41], [-2.96, 5.99, 40.19], [-8.72, 5.99, 40.19], [-5.84, 1.72, 40.18], [-4.21, 7.98, 38.98], [-7.47, 7.98, 38.98], [-7.27, 1.85, 38.97], [-4.41, 1.85, 38.97], [-4.41, 5.96, 38.8], [-7.27, 5.97, 38.8], [-1.52, 7.98, 38.79], [-10.15, 7.98, 38.79], [-5.84, 5.83, 37.59], [-2.78, 5.98, 37.55], [-8.89, 5.98, 37.54], [-5.84, 3.97, 37.38], [-5.84, 1.98, 37.34], [-2.95, 8.0, 37.34], [-8.73, 8.0, 37.34], [-5.84, 7.94, 37.26], [-10.35, 7.87, 35.91], [-1.33, 7.87, 35.91], [-7.52, 8.14, 35.91], [-4.16, 8.14, 35.91], [-4.51, 6.03, 35.91], [-7.18, 6.03, 35.91], [-4.38, 1.77, 35.91], [-7.3, 1.77, 35.91], [-5.84, 7.94, 34.56], [-8.73, 8.0, 34.48], [-2.95, 8.0, 34.48], [-5.83, 1.98, 34.47], [-5.84, 3.97, 34.44], [-8.9, 5.98, 34.27], [-2.78, 5.99, 34.27], [-5.84, 5.83, 34.22], [-10.15, 7.98, 33.02], [-1.53, 7.98, 33.03], [-7.27, 5.97, 33.02], [-4.41, 5.96, 33.01], [-4.41, 1.85, 32.85], [-7.27, 1.85, 32.85], [-7.46, 7.98, 32.84], [-4.21, 7.98, 32.84], [-5.84, 1.72, 31.64], [-8.73, 6.0, 31.63], [-2.95, 5.98, 31.61], [-5.84, 8.09, 31.42], [-5.84, 6.11, 31.41], [-8.93, 8.01, 31.4], [-2.75, 8.02, 31.45], [-5.84, 3.82, 31.33], [-4.43, 7.92, 29.92], [-7.31, 7.92, 29.98], [-1.56, 8.14, 30.01], [-4.19, 4.02, 29.95], [-10.45, 6.03, 29.92], [-1.26, 6.04, 29.98], [-4.39, 5.9, 29.92], [-7.32, 5.9, 29.94], [-5.85, 3.81, 28.64], [-2.87, 7.96, 28.7], [-8.87, 7.97, 28.61], [-5.86, 6.17, 28.69], [-5.98, 8.1, 28.44], [-2.73, 5.98, 28.65], [-8.95, 6.01, 28.68], [-5.86, 1.73, 28.15], [-3.02, 0.05, 26.98], [-7.65, 8.13, 27.21], [-7.42, 1.84, 27.17], [-4.29, 1.65, 27.07]], "largest_force_eV_per_A": 0.039}, "notes_on_the_results": {"warnings": ["Li₃NbO₄'s bare levels, and so the dipole, are those of its partly filled plane, and may be far from a real surface's. So may the line-up, where the crystals hardly bond.", "The joined cell has rearranged, moving an atom of Li in Li₃NbO₄ by 1.2 Å, and another search could end elsewhere."]}, "run_times": ["structure search with the learned potential PET-MAD and D3 (332 atoms): 1,425 s on 16 vCPUs (AMD EPYC).", "r²SCAN+rVV10 potentials and edges of a bulk crystal in our DFT code, 2 runs (20 to 32 atoms): 9 to 13 s each on 16 vCPUs (AMD EPYC).", "HSE06 band edges of a bulk crystal in our DFT code, 2 runs (20 to 32 atoms): 16 to 17 s each on 60 vCPUs (AMD EPYC).", "r²SCAN+rVV10 relaxation of a slab in our DFT code, 5 runs (140 to 332 atoms): 103 to 966 s each on 16 vCPUs (AMD EPYC).", "r²SCAN+rVV10 single point of a slab in our DFT code, 2 runs (332 atoms): 204 to 272 s each on 60 vCPUs (AMD EPYC).", "r²SCAN+rVV10 single point of a slab in our DFT code, 3 runs (140 to 192 atoms): 115 to 128 s each on 16 vCPUs (AMD EPYC, Intel Xeon)."]}